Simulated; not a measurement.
{"formula": "UTcS3", "space_group": "Pnma", "property": "orbital make-up of the electronic states", "method": {"name": "r²SCAN, with Löwdin's projections of the states", "program": "our DFT code", "known_error": "In our tests on 61 crystals, our DFT code and VASP agreed within 0.05 eV on a centre and 1 point on a share nine times in ten, but another choice of orbitals often changes a share by 10 to 60% of itself, and typically moves a centre by 0.1 eV, or by 0.3 for an early metal's d and 0.7 for a metal's p."}, "notes": ["Our DFT code projects the states on free atoms' orbitals, made orthogonal by Löwdin's method, and our own script averages over energy, so counts and shares are approximate.", "A shell's centre is the mean energy of the middle 80% of its filled states, over all its element's atoms, and its marks are the means around their 10% and 90% points. Its count includes its share of the bonds, so a formally empty shell has one too.", "Energies are from the Fermi level, and states are counted down to −12 eV, or −17 for U 6d and S 3p. A shell may have gaps between its marks, so its centre is a mean and needn't be a level. Weight in a distant band can pull a mark far out, and the centre too.", "In reality the 5f states of U are much changed by spin–orbit coupling and by correlation, which are left out, so their figures are only a rough guide.", "Densities of states are of both spins, and are converged to about 5%, except beside narrow peaks and in dips. Those at the Fermi level are averaged over about 0.1 eV, so beside a steep edge they take in its tail.", "The rest of the states lies in shells that aren't named, such as most elements' outer s, or in no orbital, as between the atoms. Most metals' empty p shells aren't projected on, so their neighbours' counts and shares take in part of that weight.", "The d shell of U is wide enough to take in part of the neighbours' states, so its weight in the filled states and at the Fermi level can be too high.", "The remaining notes are on the crystal's structure and ground state.", "A partly filled 5f shell has several states in r²SCAN, and a calculation can end in one that is up to 0.1 eV per atom above the lowest, with another gap and another ranking of the magnetic orders.", "The ground state's moments on uranium are the spins alone, without the orbital moments that spin–orbit coupling brings. The real moments on uranium, and their order, may be quite different, or they may vanish.", "r²SCAN puts the filled 5f levels of uranium too high and the empty ones too low, which can close a gap, and then makes its magnetic order unreliable.", "r²SCAN can give a metal moments that are too large, or that the real one lacks, and can choose the wrong order."], "values": {"filled_shells": {"U 6d": {"electrons_per_atom": 2.4, "centre_eV": null, "lower_mark_eV": null, "upper_mark_eV": -1.8}, "U 5f": {"electrons_per_atom": 3.0, "centre_eV": -0.88, "lower_mark_eV": -3.5, "upper_mark_eV": -0.3}, "Tc 4d": {"electrons_per_atom": 5.9, "centre_eV": -2.35, "lower_mark_eV": -5.6, "upper_mark_eV": -0.4}, "S 3p": {"electrons_per_atom": 4.4, "centre_eV": -4.21, "lower_mark_eV": -6.1, "upper_mark_eV": -2.0}}, "states_at_the_fermi_level_per_eV_per_atom": 0.45, "mean_states_per_eV_per_atom_in_ranges_from_the_fermi_level": {"−1.5 to 0 eV": 0.88, "−0.3 to 0 eV": 0.57, "0 to 0.3 eV": 0.51, "0 to 1.5 eV": 0.79}, "shares_at_the_fermi_level_percent": {"U 5f": 46, "Tc 4d": 40, "S 3p": 8, "U 6d": 3, "the rest": 3}, "states_at_the_fermi_level_per_eV_per_atom_of_its_element": {"U 6d": 0.077, "U 5f": 1.02, "Tc 4d": 0.89, "S 3p": 0.059}}, "structure": {"cell": {"a": 7.058, "b": 8.88, "c": 5.882}, "sites": [["U", "4c", 0.1088, 0.25, 0.4334], ["Tc", "4a", 0, 0, 0], ["S", "4c", 0.4503, 0.25, 0.6443], ["S", "8d", 0.1861, 0.5578, 0.6529]], "relaxed_in": "r²SCAN", "starting_structure": "a guess, made by putting other elements into another crystal's structure, and relaxing or resizing it with learned potentials"}, "ground_state": {"method": "r²SCAN", "program": "our DFT code", "energy_above_hull_meV_per_atom": 35, "magnetic_order": "ferrimagnetic"}, "notes_on_the_results": {"notes": ["Part of U 6d lies far down, among the s bands, which pull its lower mark down to −13.7 eV, and can pull its centre too, which comes out at −5.90 eV, so neither is given as a value.", "Within 1.5 eV of the Fermi level the density of states, per eV and atom and averaged over about 0.1 eV, is highest (1.72) at −0.45 eV. It stays above half of that from −0.97 to −0.23 eV. Within 1.5 eV of the Fermi level it is lowest (0.32) at the lower end of that range."]}, "run_times": {"this_property": ["Our DFT code, r²SCAN single point with density of states (20 atoms, 120 k-points, 880-point k-mesh for the density of states, spin-polarised): 3.5 min on 16 vCPUs (Intel Xeon)."]}}